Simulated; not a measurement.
{"material": "I-42d CuBSe₂(101) on I4/mmm Ca₄Sb₂O(001)", "family": "junctions of semiconductors and insulators", "design": {"substrate": "Ca4Sb2O", "film": "CuBSe2", "fit": 1}, "method": "One abrupt interface between two stoichiometric slabs in vacuum, at 0 K, with the film strained to the substrate. Indices are on the axes of each space group's standard setting. Each crystal was relaxed beforehand in r²SCAN+rVV10 in VASP. The learned potential PET-MAD ranked its faces and endings, and with D3 chose the arrangement, and but for magnetic metals and some other magnets set the film's thinning and inner displacements and each slab's far face, which DFT holds as they are. r²SCAN+rVV10 in our DFT code (PAW, 480 eV, dipole correction) relaxed up to 6 Å on each side of the interface, and the same atoms of each slab alone, for up to three pairs of endings. The values are those of the pair with the highest work of separation less the cost of its two cuts, which is the potential's less what the bare slabs gain in DFT. Band edges are those of the unstrained bulk crystals in HSE06, plus any spin–orbit shift from r²SCAN in VASP, lined up by the atoms' potentials in each slab's middle, and followed to the interface along any field there.", "check_against_measurements": {"summary": "The valence offsets were compared with published measurements on 103 pairs, whatever face was measured, and the conduction offsets on 40, many of them derived from measured gaps. They were 0.91 and 0.93 eV off (root mean square). Half of the valence offsets were within 0.38 eV, but 19 missed by over 1 eV, and the worst by 3.9 eV. Sorted afterwards, those with a face that is said to be made neutral by a partly filled plane, or with a warning of a field, did no better than predicting no change, and those with a gap of over 6 eV were about 1.2 eV off. The work and the dipole are unchecked. About a fifth of the library was added after this comparison: most of its magnets, ordered alloys and semimetals, every crystal of over 24 atoms, and those with Pr, Nd or a noble gas.", "properties": {"valence offset": {"bar": "missed, with a mean error in a change of 0.92 eV, against a bar of 0.35 and 1.76 for predicting no change", "least_change_taken_as_resolved": "0.95 eV"}, "conduction offset": {"bar": "missed, with a mean error in a change of 0.70 eV, against a bar of 0.35 and 1.42 for predicting no change", "least_change_taken_as_resolved": "0.95 eV"}}}, "known_limit": "Our DFT code often warns that a k-mesh, which is shifted off Γ, lacks the crystal's symmetry. For 107 bulk crystals with that warning, the HSE06 gaps were within 0.1 eV of VASP's. Its effect on the slabs is untested.", "warnings": ["Nothing tests how far the two crystals would react in time, or whether this interface could be grown. Other faces, endings or oxygen contents can give very different values."], "caution": "Some of these results are doubtful; see the notes after them.", "substrate": {"formula": "Ca4Sb2O", "space_group": "I4/mmm", "lattice_lengths_A": [4.679, 4.679, 16.253], "face": "(001)", "cells_in_the_ending": 1, "outer_planes_before_relaxing": "Ca, Sb at 0.4 Å, Ca₂O at 2.7 Å", "on_the_relaxed_bare_face": "each element's outermost atom lies at a depth of 0.0 Å for Ca, 0.2 Å for Sb and 2.5 Å for O", "hse06_gap_eV": 1.36, "r2scan_rvv10_gap_without_spin_orbit_coupling_eV": 1.24, "spin_orbit_coupling_included": true, "bare_ionisation_energy_eV": 4.02, "bare_electron_affinity_eV": 2.66}, "film": {"formula": "CuBSe2", "space_group": "I-42d", "lattice_lengths_A": [5.273, 5.273, 9.643], "face": "(101)", "cells_in_the_ending": 1, "outer_planes_before_relaxing": "Cu, Se at 0.6 Å, Cu at 1.2 Å, Se at 1.9 Å", "on_the_relaxed_bare_face": "each element's outermost atom lies at a depth of 0.0 Å for Se, 0.3 Å for Cu and 1.9 Å for B", "note": "The lattice lengths are the unstrained crystal's, and the bare levels the strained film's.", "hse06_gap_eV": 2.34, "r2scan_rvv10_gap_without_spin_orbit_coupling_eV": 1.66, "spin_orbit_coupling_included": true, "bare_ionisation_energy_eV": 5.15, "bare_electron_affinity_eV": 2.8}, "fit": "4 cells of CuBSe₂(101) on 5 of Ca₄Sb₂O(001), with [10-1] along [2-10], in 109.5 Å² and 233 atoms; the film is strained by −0.8% and −4.8% in the plane and +2.0% along its normal", "values": {"valence_offset_eV": -0.32, "conduction_offset_eV": 0.66, "work_of_separation_J_per_m2": 1.04, "shortest_distance_across_A": 2.5, "interface_dipole_eV": 0.8, "alignment": "straddling (type I), with the lower conduction edge in Ca₄Sb₂O and the higher valence edge in Ca₄Sb₂O"}, "standard_errors": {}, "definitions": {"valence_offset_eV": "The film's valence edge less the substrate's.", "conduction_offset_eV": "The film's conduction edge less the substrate's.", "work_of_separation_J_per_m2": "The energy to part the interface into two relaxed slabs, with the film still strained.", "shortest_distance_across_A": "The shortest distance between an atom of the substrate and one of the film.", "interface_dipole_eV": "How far joining raises the film's levels against the substrate's, from where a common vacuum level puts them."}, "search": ["the learned potential PET-MAD, with D3's dispersion, relaxed 32 placings of 2 pairs of endings, and has a work of separation of 1.13 J/m² for this one", "Ca₄Sb₂O ends, before relaxing and in one cell of its face, in Ca, Sb at 0.4 Å, Ca₂O at 2.7 Å", "CuBSe₂ ends, before relaxing and in one cell of its face, in Cu, Se at 0.6 Å, Cu at 1.2 Å, Se at 1.9 Å"], "other_endings": ["in the same DFT with CuBSe₂ ending in Se, B at 0.4 Å, Se at 0.9 Å, B at 1.5 Å, which ranks 0.58 J/m² behind: valence offset −1.20 eV, conduction offset −0.22 eV, dipole +0.39 eV and work of separation 0.47 J/m², with a bare ionisation energy of 5.61 eV for CuBSe₂ and B–Sb nearest across (its joined cell's furthest atom, of B, moved 0.79 Å)"], "bonding": "shortest distance across 2.50 Å (Cu–Sb, the film's atom first); contacts within 1.17 times their covalent radii and 0.7 Å of both atoms' shortest: Cu–Sb 4.6 per nm² at 2.50–2.69 Å, Se–Ca 4.6 per nm² at 2.79–3.07 Å, Cu–Ca 3.7 per nm² at 2.97–3.39 Å", "structure": {"cell_A": [[4.679, 9.358, 0.0], [-9.358, 4.679, 0.0], [0.0, 0.0, 56.0]], "symbols": "Ca Sb Ca Ca O Sb Ca Ca Sb Ca Ca O Sb Ca Ca Sb Ca Ca O Sb Ca Ca Sb Ca Ca O Sb Ca Ca Sb Ca Ca O Sb Ca Ca Sb Ca Ca O Sb Ca Ca Sb Ca Ca O Sb Ca Ca Sb Ca Ca O Sb Ca Ca Sb Ca Ca O Sb Ca Ca Sb Ca Ca O Sb Ca Ca Sb Ca Ca O Sb Ca Ca Sb Ca Ca O Sb Ca Ca Sb Ca Ca O Sb Ca Ca Sb Ca Ca O Sb Ca Ca Sb Ca Ca O Sb Ca Se B Se B Se Cu Se Cu Se B Se B Se Cu Se Cu Se B Se B Se Cu Se Cu Se B Se B Se Cu Se Cu Se B Se B Se Cu Se Cu Se B Se B Se Cu Se Cu Se B Se B Se Cu Se Cu Se B Se B Se Cu Se Cu Se B Se B Se Cu Se Cu Se B Se B Se Cu Se Cu Se B Se B Se Cu Se Cu Se B Se B Se Cu Se Cu Se B Se B Se Cu Se Cu Se B Se B Se Cu Se Cu Se B Se B Se Cu Se Cu Se B Se B Se Cu Se Cu", "substrate_atoms": 105, "positions_from_the_learned_potential_A": [[-4.68, 4.68, 7.36], [-2.34, 7.02, 7.59], [-2.34, 9.35, 9.88], [0.0, 7.02, 9.88], [-0.0, 9.36, 9.82], [-2.34, 7.02, 12.15], [-0.0, 9.36, 12.57], [-2.34, 7.02, 15.33], [-0.0, 9.36, 15.75], [-0.0, 7.02, 18.01], [-2.34, 9.36, 18.01], [-2.34, 7.02, 18.01], [-0.0, 9.36, 20.28], [-2.34, 7.02, 20.7], [-4.68, 4.68, 23.45], [-2.34, 7.02, 23.87], [-2.32, 4.68, 26.1], [-4.66, 7.02, 26.06], [-4.68, 4.68, 26.16], [-2.31, 6.99, 28.34], [0.03, 9.25, 29.5], [-4.68, 9.36, 7.36], [-2.34, 11.7, 7.59], [-7.02, 4.68, 9.88], [0.0, 11.7, 9.88], [-4.68, 4.68, 9.82], [-2.34, 11.7, 12.15], [-4.68, 4.68, 12.57], [-2.34, 11.7, 15.33], [-4.68, 4.68, 15.75], [-0.0, 11.7, 18.01], [-7.02, 4.68, 18.01], [-2.34, 11.7, 18.01], [-4.68, 4.68, 20.28], [-2.34, 11.7, 20.7], [-4.68, 9.36, 23.45], [-2.34, 11.7, 23.87], [-2.28, 9.36, 26.12], [-4.67, 11.69, 26.09], [-4.65, 9.36, 26.11], [-2.34, 11.71, 28.44], [-4.71, 4.72, 28.75], [-4.68, 14.04, 7.36], [-7.02, 7.02, 7.59], [-7.02, 9.35, 9.88], [-4.68, 7.02, 9.88], [-4.68, 9.36, 9.82], [-7.02, 7.02, 12.15], [-4.68, 9.36, 12.57], [-7.02, 7.02, 15.33], [-4.68, 9.36, 15.75], [-4.68, 7.02, 18.01], [2.34, 4.68, 18.01], [-7.02, 7.02, 18.01], [-4.68, 9.36, 20.28], [-7.02, 7.02, 20.7], [-9.36, 4.68, 23.45], [-7.02, 7.02, 23.87], [-7.02, 4.66, 26.11], [-0.0, 2.37, 26.09], [4.66, 9.35, 26.15], [-7.0, 7.09, 28.26], [-4.66, 9.32, 28.56], [0.0, 4.68, 7.36], [2.34, 7.02, 7.59], [2.34, 9.35, 9.88], [-4.68, 11.7, 9.88], [-4.68, 14.04, 9.82], [2.34, 7.02, 12.15], [4.68, 9.36, 12.57], [2.34, 7.02, 15.33], [4.68, 9.36, 15.75], [-4.68, 11.7, 18.01], [2.34, 9.36, 18.01], [2.34, 7.02, 18.01], [4.68, 9.36, 20.28], [2.34, 7.02, 20.7], [0.0, 4.68, 23.45], [2.34, 7.02, 23.87], [2.3, 4.7, 26.08], [0.01, 7.01, 26.14], [-0.01, 4.69, 25.87], [2.39, 6.94, 28.42], [4.58, 9.39, 28.65], [0.0, 9.36, 7.36], [-2.34, 2.34, 7.59], [-2.34, 4.68, 9.88], [0.0, 2.34, 9.88], [-0.0, 4.68, 9.82], [-2.34, 2.34, 12.15], [-0.0, 4.68, 12.57], [-2.34, 2.34, 15.33], [-0.0, 4.68, 15.75], [-0.0, 2.34, 18.01], [-2.34, 4.68, 18.01], [-2.34, 2.34, 18.01], [-0.0, 4.68, 20.28], [-2.34, 2.34, 20.7], [0.0, 9.36, 23.45], [-2.34, 2.34, 23.87], [2.3, 9.34, 26.09], [-0.01, 11.67, 26.15], [0.0, 9.35, 25.86], [-2.33, 2.32, 28.3], [-0.15, 4.67, 29.25], [-5.41, 11.57, 48.64], [-5.19, 9.81, 47.78], [-6.75, 8.62, 47.92], [2.94, 7.92, 47.2], [-3.57, 9.32, 46.82], [1.52, 4.8, 45.98], [-0.68, 4.21, 45.41], [-4.62, 10.22, 44.91], [-6.59, 9.27, 44.01], [-6.12, 7.32, 43.65], [-3.15, 9.86, 43.07], [1.79, 5.58, 42.49], [-0.07, 4.81, 42.13], [-4.29, 10.86, 41.26], [-6.47, 10.16, 40.71], [-5.7, 8.01, 40.17], [-3.01, 10.61, 39.3], [2.15, 6.31, 38.95], [0.45, 5.37, 38.35], [0.71, 3.43, 37.77], [-5.82, 10.84, 37.41], [-5.37, 8.7, 36.54], [-7.55, 7.97, 35.98], [2.56, 7.0, 35.45], [-4.07, 8.39, 34.65], [1.04, 4.09, 34.22], [-5.34, 11.34, 33.64], [-5.04, 9.35, 33.14], [-6.89, 8.6, 32.73], [-2.06, 9.89, 32.05], [-4.19, 9.36, 31.31], [2.45, 5.43, 30.6], [-0.73, 3.38, 48.64], [-0.51, 1.62, 47.78], [2.61, 9.79, 47.92], [-1.74, 4.41, 47.2], [-8.25, 5.81, 46.82], [1.52, 10.65, 45.98], [-0.68, 10.06, 45.41], [0.06, 2.03, 44.91], [-1.92, 1.08, 44.01], [3.24, 8.49, 43.65], [-7.83, 6.35, 43.07], [-2.89, 2.08, 42.49], [-0.07, 10.66, 42.13], [0.39, 2.67, 41.26], [-1.79, 1.97, 40.71], [3.66, 9.18, 40.17], [-7.69, 7.1, 39.3], [-2.53, 2.8, 38.95], [0.45, 11.22, 38.35], [0.71, 9.28, 37.77], [-1.14, 2.65, 37.41], [-0.69, 0.51, 36.54], [1.81, 9.16, 35.97], [-2.06, 3.47, 35.4], [-8.75, 4.88, 34.65], [1.07, 9.98, 34.2], [-0.6, 3.08, 33.55], [-0.28, 1.08, 33.06], [2.48, 9.78, 32.66], [-7.3, 7.52, 30.68], [-8.71, 5.64, 31.25], [-2.43, 1.86, 30.75], [-0.73, 9.23, 48.64], [-0.51, 7.47, 47.78], [-2.07, 6.28, 47.92], [-1.74, 10.26, 47.2], [1.11, 6.98, 46.82], [-3.16, 7.14, 45.98], [-5.36, 6.55, 45.41], [0.06, 7.88, 44.91], [-1.92, 6.93, 44.01], [-1.44, 4.98, 43.65], [1.53, 7.52, 43.07], [-2.89, 7.92, 42.49], [-4.75, 7.15, 42.13], [0.39, 8.52, 41.26], [-1.79, 7.82, 40.71], [-1.02, 5.67, 40.17], [1.66, 8.27, 39.3], [-2.53, 8.65, 38.95], [-4.23, 7.71, 38.35], [-3.96, 5.77, 37.77], [-1.14, 8.5, 37.41], [-0.69, 6.36, 36.54], [-2.87, 5.63, 35.99], [-2.06, 9.34, 35.43], [0.57, 6.03, 34.63], [-3.69, 6.42, 34.25], [-0.6, 8.97, 33.59], [-0.39, 6.97, 33.12], [-2.28, 6.29, 32.71], [2.64, 7.54, 31.93], [0.47, 6.87, 31.28], [-2.8, 7.56, 30.73], [-5.41, 5.72, 48.64], [-5.19, 3.96, 47.78], [-2.07, 12.13, 47.92], [-6.42, 6.75, 47.2], [-3.57, 3.47, 46.82], [-3.16, 12.99, 45.98], [-5.36, 12.4, 45.41], [-4.62, 4.37, 44.91], [-6.59, 3.42, 44.01], [-1.44, 10.83, 43.65], [-3.15, 4.01, 43.07], [-7.57, 4.41, 42.49], [-4.75, 13.0, 42.13], [-4.29, 5.01, 41.26], [-6.47, 4.31, 40.71], [-1.02, 11.52, 40.17], [-3.01, 4.76, 39.3], [-7.21, 5.14, 38.95], [-4.23, 13.56, 38.35], [-3.96, 11.62, 37.77], [-5.82, 4.99, 37.41], [-5.37, 2.85, 36.54], [-2.87, 11.48, 36.01], [-6.71, 5.83, 35.41], [-4.09, 2.57, 34.61], [-3.64, 12.29, 34.27], [-5.36, 5.57, 33.51], [-5.08, 3.58, 33.12], [-2.26, 12.13, 32.77], [-2.16, 4.02, 32.1], [-4.24, 3.36, 31.27], [-2.91, 12.93, 30.61]], "relaxed_positions_A": [[-4.68, 4.68, 7.36], [-2.34, 7.02, 7.59], [-2.34, 9.35, 9.88], [0.0, 7.02, 9.88], [-0.0, 9.36, 9.82], [-2.34, 7.02, 12.15], [0.0, 9.36, 12.57], [-2.34, 7.02, 15.33], [0.0, 9.36, 15.75], [0.0, 7.02, 18.01], [-2.34, 9.36, 18.01], [-2.34, 7.02, 18.01], [0.0, 9.36, 20.28], [-2.34, 7.02, 20.7], [-4.68, 4.68, 23.45], [-2.34, 7.02, 23.87], [-2.32, 4.68, 26.11], [-4.66, 7.02, 26.06], [-4.68, 4.68, 26.16], [-2.31, 7.0, 28.36], [0.02, 9.26, 29.49], [-4.68, 9.36, 7.36], [-2.34, 11.7, 7.59], [-7.02, 4.68, 9.88], [0.0, 11.7, 9.88], [-4.68, 4.68, 9.82], [-2.34, 11.7, 12.15], [-4.68, 4.68, 12.57], [-2.34, 11.7, 15.33], [-4.68, 4.68, 15.75], [0.0, 11.7, 18.01], [-7.02, 4.68, 18.01], [-2.34, 11.7, 18.01], [-4.68, 4.68, 20.28], [-2.34, 11.7, 20.7], [-4.68, 9.36, 23.45], [-2.34, 11.7, 23.87], [-2.29, 9.37, 26.12], [-4.67, 11.7, 26.09], [-4.65, 9.36, 26.09], [-2.34, 11.71, 28.46], [-4.72, 4.73, 28.76], [-4.68, 14.04, 7.36], [-7.02, 7.02, 7.59], [-7.02, 9.35, 9.88], [-4.68, 7.02, 9.88], [-4.68, 9.36, 9.82], [-7.02, 7.02, 12.15], [-4.68, 9.36, 12.57], [-7.02, 7.02, 15.33], [-4.68, 9.36, 15.75], [-4.68, 7.02, 18.01], [2.34, 4.68, 18.01], [-7.02, 7.02, 18.01], [-4.68, 9.36, 20.28], [-7.02, 7.02, 20.7], [-9.36, 4.68, 23.45], [-7.02, 7.02, 23.87], [-7.03, 4.66, 26.11], [-0.01, 2.37, 26.08], [4.66, 9.36, 26.13], [-7.02, 7.09, 28.26], [-4.68, 9.31, 28.57], [0.0, 4.68, 7.36], [2.34, 7.02, 7.59], [2.34, 9.35, 9.88], [-4.68, 11.7, 9.88], [-4.68, 14.04, 9.82], [2.34, 7.02, 12.15], [4.68, 9.36, 12.57], [2.34, 7.02, 15.33], [4.68, 9.36, 15.75], [-4.68, 11.7, 18.01], [2.34, 9.36, 18.01], [2.34, 7.02, 18.01], [4.68, 9.36, 20.28], [2.34, 7.02, 20.7], [0.0, 4.68, 23.45], [2.34, 7.02, 23.87], [2.3, 4.71, 26.06], [0.0, 7.02, 26.13], [-0.01, 4.69, 25.88], [2.39, 6.95, 28.41], [4.57, 9.4, 28.67], [0.0, 9.36, 7.36], [-2.34, 2.34, 7.59], [-2.34, 4.68, 9.88], [0.0, 2.34, 9.88], [-0.0, 4.68, 9.82], [-2.34, 2.34, 12.15], [0.0, 4.68, 12.57], [-2.34, 2.34, 15.33], [0.0, 4.68, 15.75], [0.0, 2.34, 18.01], [-2.34, 4.68, 18.01], [-2.34, 2.34, 18.01], [0.0, 4.68, 20.28], [-2.34, 2.34, 20.7], [0.0, 9.36, 23.45], [-2.34, 2.34, 23.87], [2.3, 9.34, 26.09], [-0.0, 11.67, 26.15], [0.0, 9.35, 25.85], [-2.33, 2.32, 28.31], [-0.12, 4.68, 29.19], [-5.42, 11.57, 48.66], [-5.2, 9.82, 47.8], [-6.76, 8.63, 47.94], [2.93, 7.92, 47.21], [-3.58, 9.32, 46.83], [1.51, 4.81, 46.0], [-0.69, 4.22, 45.43], [-4.63, 10.23, 44.92], [-6.6, 9.28, 44.02], [-6.13, 7.32, 43.67], [-3.16, 9.87, 43.08], [1.78, 5.59, 42.5], [-0.08, 4.81, 42.15], [-4.3, 10.86, 41.27], [-6.47, 10.17, 40.73], [-5.71, 8.01, 40.18], [-3.02, 10.61, 39.31], [2.14, 6.32, 38.96], [0.44, 5.37, 38.36], [0.71, 3.44, 37.78], [-5.83, 10.85, 37.43], [-5.37, 8.71, 36.56], [-7.55, 7.96, 36.01], [2.56, 6.99, 35.45], [-4.08, 8.39, 34.66], [1.05, 4.1, 34.23], [-5.34, 11.33, 33.65], [-5.04, 9.35, 33.14], [-6.88, 8.56, 32.76], [-2.06, 9.88, 32.09], [-4.18, 9.37, 31.31], [2.47, 5.43, 30.62], [-0.74, 3.38, 48.66], [-0.52, 1.63, 47.8], [2.6, 9.8, 47.94], [-1.75, 4.41, 47.21], [-8.26, 5.81, 46.83], [1.51, 10.65, 46.0], [-0.69, 10.07, 45.43], [0.05, 2.04, 44.92], [-1.92, 1.09, 44.02], [3.23, 8.49, 43.67], [-7.84, 6.36, 43.08], [-2.9, 2.08, 42.5], [-0.08, 10.66, 42.15], [0.38, 2.67, 41.27], [-1.8, 1.98, 40.73], [3.65, 9.18, 40.18], [-7.7, 7.1, 39.31], [-2.54, 2.81, 38.96], [0.44, 11.22, 38.36], [0.71, 9.28, 37.78], [-1.15, 2.66, 37.43], [-0.7, 0.52, 36.56], [1.81, 9.15, 35.99], [-2.06, 3.47, 35.39], [-8.76, 4.87, 34.67], [1.08, 9.98, 34.21], [-0.58, 3.08, 33.56], [-0.26, 1.08, 33.06], [2.49, 9.79, 32.66], [-7.3, 7.54, 30.7], [-8.66, 5.63, 31.27], [-2.45, 1.88, 30.79], [-0.74, 9.23, 48.66], [-0.52, 7.48, 47.8], [-2.08, 6.29, 47.94], [-1.75, 10.26, 47.21], [1.1, 6.98, 46.83], [-3.17, 7.15, 46.0], [-5.37, 6.56, 45.43], [0.05, 7.89, 44.92], [-1.92, 6.94, 44.02], [-1.45, 4.98, 43.67], [1.52, 7.53, 43.08], [-2.9, 7.93, 42.5], [-4.75, 7.15, 42.15], [0.38, 8.52, 41.27], [-1.8, 7.83, 40.73], [-1.03, 5.67, 40.18], [1.66, 8.27, 39.31], [-2.54, 8.66, 38.96], [-4.24, 7.71, 38.36], [-3.97, 5.78, 37.78], [-1.15, 8.51, 37.43], [-0.7, 6.37, 36.56], [-2.88, 5.62, 36.01], [-2.05, 9.33, 35.42], [0.56, 6.02, 34.64], [-3.69, 6.43, 34.26], [-0.59, 8.96, 33.6], [-0.38, 6.95, 33.1], [-2.28, 6.29, 32.73], [2.65, 7.54, 31.96], [0.5, 6.85, 31.28], [-2.81, 7.56, 30.77], [-5.42, 5.72, 48.66], [-5.2, 3.97, 47.8], [-2.08, 12.14, 47.94], [-6.43, 6.75, 47.21], [-3.58, 3.47, 46.83], [-3.17, 12.99, 46.0], [-5.37, 12.41, 45.43], [-4.63, 4.38, 44.92], [-6.6, 3.43, 44.02], [-1.45, 10.83, 43.67], [-3.16, 4.02, 43.08], [-7.58, 4.42, 42.5], [-4.75, 13.0, 42.15], [-4.3, 5.01, 41.27], [-6.47, 4.32, 40.73], [-1.03, 11.52, 40.18], [-3.02, 4.76, 39.31], [-7.22, 5.15, 38.96], [-4.24, 13.56, 38.36], [-3.97, 11.62, 37.78], [-5.83, 5.0, 37.43], [-5.37, 2.86, 36.56], [-2.87, 11.47, 36.03], [-6.73, 5.82, 35.42], [-4.1, 2.56, 34.63], [-3.65, 12.29, 34.29], [-5.37, 5.56, 33.53], [-5.08, 3.58, 33.13], [-2.26, 12.12, 32.8], [-2.16, 4.02, 32.16], [-4.25, 3.36, 31.28], [-2.88, 12.93, 30.64]], "largest_force_eV_per_A": 0.036}, "notes_on_the_results": {"warnings": ["The joined cell has rearranged, moving an atom of Cu in CuBSe₂ by 1.7 Å, and another search could end elsewhere.", "The crystals have begun to react or mix, and the values include that. These atoms have lost at least half of their shortest bonds to their own crystal, and are bonded to the other: 1 Ca of Ca₄Sb₂O (from O to Se)."]}, "run_times": ["structure search with the learned potential PET-MAD and D3 (233 atoms): 716 s on 16 vCPUs (AMD EPYC).", "r²SCAN+rVV10 potentials and edges of a bulk crystal in our DFT code, 2 runs (7 to 8 atoms): 9 s each on 16 vCPUs (AMD EPYC).", "HSE06 band edges of a bulk crystal in our DFT code, 2 runs (7 to 8 atoms): 9 to 15 s each on 16 vCPUs (AMD EPYC).", "r²SCAN+rVV10 relaxation of a slab in our DFT code, 5 runs (105 to 233 atoms): 36 to 3,049 s each on 16 vCPUs (AMD EPYC, Intel Xeon).", "r²SCAN+rVV10 single point of a slab in our DFT code, 5 runs (105 to 233 atoms): 42 to 550 s each on 16 vCPUs (AMD EPYC, Intel Xeon)."]}